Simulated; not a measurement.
{"formula": "V2Te", "space_group": "P4/nmm", "property": "magnetic ordering temperature, exchange couplings and magnons", "method": {"name": "r²SCAN linear response, with a classical Monte Carlo", "program": "The DFT code and UppASD 6.0.2"}, "notes": ["The spins are turned slightly, with all the electrons free to relax, and the energy is mapped on E = −Σ J e·e over pairs of unit vectors, so a positive J favours parallel spins.", "The Curie–Weiss temperature is much rougher than an ordering temperature, and can have the wrong sign where couplings compete.", "A coupling's neighbours are the number of such pairs that an atom of its first site has, on average.", "An element's sites are numbered as they come in the structure.", "The values leave out spin–orbit coupling.", "The remaining notes are on the crystal's structure and ground state.", "r²SCAN+rVV10 can give a metal moments that are too large, or that the real one lacks, and can choose the wrong order."], "caution": "Some of these results are doubtful; see the notes after them.", "values": {"neel_temperature_K": 165, "mean_field_temperature_K": 268, "curie_weiss_temperature_K": -310, "model_keeps_the_order": true, "magnon_bandwidth_meV": 285, "mean_spins_with_what_they_induce_μB": {"V1": 0.53, "V2": 0.93}, "chief_couplings": [{"pair": "V1–V2", "distance_Å": 2.64, "neighbours": 4, "spins": "opposed", "J_meV": -16.2}, {"pair": "V1–V2", "distance_Å": 2.73, "neighbours": 1, "spins": "opposed", "J_meV": -5.8}, {"pair": "V1–V2", "distance_Å": 5.33, "neighbours": 4, "spins": "opposed", "J_meV": -4.5}, {"pair": "V1–V1", "distance_Å": 2.69, "neighbours": 4, "spins": "parallel", "J_meV": -6.6}, {"pair": "V1–V1", "distance_Å": 3.24, "neighbours": 4, "spins": "parallel", "J_meV": -2.8}, {"pair": "V2–V2", "distance_Å": 3.24, "neighbours": 4, "spins": "parallel", "J_meV": -6.7}, {"pair": "V2–V2", "distance_Å": 4.58, "neighbours": 4, "spins": "parallel", "J_meV": 7.4}, {"pair": "V2–V2", "distance_Å": 6.47, "neighbours": 4, "spins": "parallel", "J_meV": -6.0}, {"pair": "V2–V2", "distance_Å": 8.23, "neighbours": 8, "spins": "opposed", "J_meV": -0.23}]}, "structure": {"origin_choice": 2, "cell": {"a": 3.237, "c": 10.495}, "sites": [["V", "2c", 0.25, 0.25, 0.0676], ["V", "2c", 0.25, 0.25, 0.8073], ["Te", "2c", 0.25, 0.25, 0.3388]], "relaxed_in": "r²SCAN+rVV10", "starting_structure": "a guess, made by putting other elements into a structure that a learned potential had relaxed, and scaling its cell"}, "ground_state": {"method": "r²SCAN+rVV10", "program": "dft", "energy_above_hull_meV_per_atom": 221, "magnetic_order": "antiferromagnetic", "kind_of_order_is_decided_in_this_method": false}, "notes_on_the_results": {"notes": ["In this calculation it is a metal.", "All of one atom's couplings add up to: V1 +39.7, V2 +91.2 meV. In such a sum each counts as positive where it favours this order. The model fades them out between 12 and 24 Å, and each sum is of the faded ones, though the chief couplings are given whole. In the model, parallel spins lie 85 meV per spin above this order, with the structure held.", "In the model this order is stable against every small turn, so no spiral, canting or other order lies lower.", "Moments this small change their size as they turn, which the model leaves out, so the temperatures may be wrong by a factor of two or more. Couplings that oppose this order cancel 54% of those that favour it. The Monte Carlo's figure is sensitive to errors in that share.", "The magnons are from linear spin-wave theory without anisotropy, and long waves travel at 36 km/s in the fastest direction and 22 in the slowest. But the long waves depend too much on distant couplings for that to be given as a value. The higher magnons would be broadened by the electrons' spin flips. The model holds these small moments at a fixed size, so its magnons may be far off.", "The response is on a k-mesh of 675 points, with a smearing of 0.1 eV.", "A metal's distant couplings converge slowly. In our test on 142 metals of up to 16 atoms, by the force theorem, a k-mesh 1.5 times as fine, with the couplings faded out by 36 Å, changed the mean-field temperature by a median 1%. It changed those stiffnesses and magnon speeds that we would give as values by a median 3%, and one in ten by over 14%, and it reversed the order's stability against small turns in 9 of the metals.", "The remaining notes are on the crystal's structure and ground state.", "The magnetic order is undecided, since the lowest states are too close to rank with confidence."]}, "run_times": {"this_property": ["r²SCAN single point (12 atoms, 72 k-points, spin-polarised, light settings): 10 s on 4 vCPUs (AMD EPYC).", "r²SCAN single point with exchange couplings (12 atoms, 675 k-points, spin-polarised): 19 min on 16 vCPUs (Intel Xeon).", "UppASD, classical Heisenberg Monte Carlo temperature scan with the model's ground state and spin waves (8 spins and 8,356 couplings per cell, supercells of some thousands of spins): 16 min on 4 vCPUs (AMD EPYC).", "Together these used 6.2 vCPU-hours."]}}